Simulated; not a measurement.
{"material": "P2₁/c TaON(100) on Fm-3m ZrO₂(110)", "family": "junctions of semiconductors and insulators", "design": {"substrate": "ZrO2 Fm-3m", "film": "TaON", "fit": 1}, "method": "One abrupt interface between two stoichiometric slabs in vacuum, at 0 K, with the film strained to the substrate. Indices are on the axes of each space group's standard setting. Each crystal was relaxed beforehand in r²SCAN+rVV10 in VASP. The learned potential PET-MAD ranked its faces and endings, and with D3 chose the arrangement, and but for magnetic metals and some other magnets set the film's thinning and inner displacements and each slab's far face, which DFT holds as they are. r²SCAN+rVV10 in our DFT code (PAW, 480 eV, dipole correction) relaxed up to 6 Å on each side of the interface, and the same atoms of each slab alone, for up to three pairs of endings. The values are those of the pair with the highest work of separation less the cost of its two cuts, which is the potential's less what the bare slabs gain in DFT. Band edges are those of the unstrained bulk crystals in HSE06, plus any spin–orbit shift from r²SCAN in VASP, lined up by the atoms' potentials in each slab's middle, and followed to the interface along any field there.", "check_against_measurements": {"summary": "The valence offsets were compared with published measurements on 103 pairs, whatever face was measured, and the conduction offsets on 40, many of them derived from measured gaps. They were 0.91 and 0.93 eV off (root mean square). Half of the valence offsets were within 0.38 eV, but 19 missed by over 1 eV, and the worst by 3.9 eV. Sorted afterwards, those with a face that is said to be made neutral by a partly filled plane, or with a warning of a field, did no better than predicting no change, and those with a gap of over 6 eV were about 1.2 eV off. The work and the dipole are unchecked. About a fifth of the library was added after this comparison: most of its magnets, ordered alloys and semimetals, every crystal of over 24 atoms, and those with Pr, Nd or a noble gas.", "properties": {"valence offset": {"bar": "missed, with a mean error in a change of 0.92 eV, against a bar of 0.35 and 1.76 for predicting no change", "least_change_taken_as_resolved": "0.95 eV"}, "conduction offset": {"bar": "missed, with a mean error in a change of 0.70 eV, against a bar of 0.35 and 1.42 for predicting no change", "least_change_taken_as_resolved": "0.95 eV"}}}, "known_limit": "Our DFT code often warns that a k-mesh, which is shifted off Γ, lacks the crystal's symmetry. For 107 bulk crystals with that warning, the HSE06 gaps were within 0.1 eV of VASP's. Its effect on the slabs is untested.", "warnings": ["Nothing tests how far the two crystals would react in time, or whether this interface could be grown. Other faces, endings or oxygen contents can give very different values."], "caution": "Some of these results are doubtful; see the notes after them.", "substrate": {"formula": "ZrO2", "space_group": "Fm-3m", "lattice_lengths_A": [5.081, 5.081, 5.081], "face": "(110)", "cells_in_the_ending": 1, "outer_planes_before_relaxing": "ZrO₂, ZrO₂ at 1.8 Å", "on_the_relaxed_bare_face": "each element's outermost atom lies at a depth of 0.0 Å for O and 0.3 Å for Zr", "hse06_gap_eV": 5.0, "r2scan_rvv10_gap_without_spin_orbit_coupling_eV": 3.89, "spin_orbit_coupling_included": true, "bare_ionisation_energy_eV": 6.53, "bare_electron_affinity_eV": 1.54}, "film": {"formula": "TaON", "space_group": "P2_1/c", "lattice_lengths_A": [4.957, 5.031, 5.174], "face": "(100)", "cells_in_the_ending": 1, "outer_planes_before_relaxing": "O₂, Ta₂ at 1.1 Å, N₂ at 1.9 Å, N₂ at 2.4 Å", "on_the_relaxed_bare_face": "each element's outermost atom lies at a depth of 0.0 Å for O, 1.1 Å for Ta and 1.7 Å for N", "note": "The lattice lengths are the unstrained crystal's, and the bare levels the strained film's.", "hse06_gap_eV": 3.08, "r2scan_rvv10_gap_without_spin_orbit_coupling_eV": 2.31, "spin_orbit_coupling_included": true, "bare_ionisation_energy_eV": 7.86, "bare_electron_affinity_eV": 4.78}, "fit": "2 cells of TaON(100) on 3 of ZrO₂(110), with [010] along [001], in 54.8 Å² and 195 atoms; the film is strained by +4.2% and +1.0% in the plane and −1.4% along its normal", "values": {"valence_offset_eV": -0.55, "conduction_offset_eV": -2.47, "work_of_separation_J_per_m2": 1.79, "shortest_distance_across_A": 1.79, "interface_dipole_eV": 0.78, "alignment": "staggered (type II), with the lower conduction edge in TaON and the higher valence edge in ZrO₂"}, "standard_errors": {}, "definitions": {"valence_offset_eV": "The film's valence edge less the substrate's.", "conduction_offset_eV": "The film's conduction edge less the substrate's.", "work_of_separation_J_per_m2": "The energy to part the interface into two relaxed slabs, with the film still strained.", "shortest_distance_across_A": "The shortest distance between an atom of the substrate and one of the film.", "interface_dipole_eV": "How far joining raises the film's levels against the substrate's, from where a common vacuum level puts them."}, "search": ["the learned potential PET-MAD, with D3's dispersion, relaxed 32 placings, and has a work of separation of 1.85 J/m² for this one", "ZrO₂ ends, before relaxing and in one cell of its face, in ZrO₂, ZrO₂ at 1.8 Å", "TaON ends, before relaxing and in one cell of its face, in O₂, Ta₂ at 1.1 Å, N₂ at 1.9 Å, N₂ at 2.4 Å"], "other_endings": [], "bonding": "shortest distance across 1.79 Å (Ta–O, the film's atom first); contacts within 1.17 times their covalent radii and 0.7 Å of both atoms' shortest: Ta–O 1.8 per nm² at 1.79 Å, O–Zr 7.3 per nm² at 2.22–2.27 Å", "structure": {"cell_A": [[0.0, 5.081, 0.0], [-10.778, 0.0, 0.0], [0.0, 0.0, 51.84]], "symbols": "Zr O O Zr O O Zr O O Zr O O Zr O O Zr O O Zr O O Zr O O Zr O O Zr O O Zr O O Zr O O Zr O O Zr O O Zr O O Zr O O Zr O O Zr O O Zr O O Zr O O Zr O O Zr O O Zr O O Zr O O Zr O O Zr O O Zr O O Zr O O Zr O O Zr O O Zr O O Zr O O Zr O O O O Ta Ta N N N N Ta Ta O O O O Ta Ta N N N N Ta Ta O O O O Ta Ta N N N N Ta Ta O O O O Ta Ta N N N N Ta Ta O O O O Ta Ta N N N N Ta Ta O O O O Ta Ta N N N N Ta Ta O O O O Ta Ta N N N N Ta Ta O O O O Ta Ta N N N N Ta Ta O O", "substrate_atoms": 99, "positions_from_the_learned_potential_A": [[-7.18, 5.08, 6.87], [-5.39, 1.23, 6.61], [-5.39, 3.86, 6.61], [-5.39, 2.54, 8.26], [-7.18, 3.8, 8.44], [-7.18, 1.27, 8.44], [-7.19, 0.0, 10.31], [-5.39, 1.27, 10.24], [-5.39, 3.82, 10.24], [-5.39, 2.54, 12.02], [-7.19, 3.81, 12.02], [-7.19, 1.27, 12.02], [-7.19, 0.0, 13.82], [-5.39, 1.27, 13.82], [-5.39, 3.81, 13.82], [-5.39, 2.54, 15.62], [-7.19, 3.81, 15.62], [-7.19, 1.27, 15.62], [-7.19, 0.0, 17.41], [-5.39, 1.27, 17.41], [-5.39, 3.81, 17.41], [-5.39, 2.54, 19.21], [-7.19, 3.81, 19.21], [-7.19, 1.27, 19.21], [-7.22, 5.04, 21.0], [-5.38, 1.15, 21.07], [-5.38, 3.68, 20.98], [-5.39, 2.38, 22.75], [-6.99, 3.84, 23.01], [-7.35, 1.33, 22.71], [-7.34, 0.15, 24.56], [-5.44, 0.96, 24.28], [-3.97, 1.88, 26.03], [-3.59, 5.08, 6.87], [-1.8, 1.23, 6.61], [-1.8, 3.86, 6.61], [-1.79, 2.54, 8.26], [-3.59, 3.8, 8.44], [-3.59, 1.27, 8.44], [-3.59, 0.0, 10.31], [-1.8, 1.27, 10.24], [-1.8, 3.82, 10.24], [-1.8, 2.54, 12.02], [-3.59, 3.81, 12.02], [-3.59, 1.27, 12.02], [-3.59, 0.0, 13.82], [-1.8, 1.27, 13.82], [-1.8, 3.81, 13.82], [-1.8, 2.54, 15.62], [-3.59, 3.81, 15.62], [-3.59, 1.27, 15.62], [-3.59, 0.0, 17.41], [-1.8, 1.27, 17.41], [-1.8, 3.81, 17.41], [-1.8, 2.54, 19.21], [-3.59, 3.81, 19.21], [-3.59, 1.27, 19.21], [-3.55, 5.04, 21.02], [-1.77, 1.04, 20.85], [-1.94, 3.62, 21.09], [-1.79, 2.73, 23.02], [-3.82, 3.9, 23.09], [-3.43, 1.38, 22.76], [-3.38, 0.29, 24.64], [-1.68, 1.42, 24.65], [-1.71, 4.02, 24.57], [-10.78, 5.08, 6.87], [-8.98, 1.23, 6.61], [-8.98, 3.86, 6.61], [-8.98, 2.54, 8.26], [-10.78, 3.8, 8.44], [-10.78, 1.27, 8.44], [-0.0, 0.0, 10.31], [-8.98, 1.27, 10.24], [-8.98, 3.82, 10.24], [-8.98, 2.54, 12.02], [0.0, 3.81, 12.02], [0.0, 1.27, 12.02], [0.0, 0.0, 13.82], [-8.98, 1.27, 13.82], [-8.98, 3.81, 13.82], [-8.98, 2.54, 15.62], [0.0, 3.81, 15.62], [0.0, 1.27, 15.62], [0.0, 0.0, 17.41], [-8.98, 1.27, 17.41], [-8.98, 3.81, 17.41], [-8.98, 2.54, 19.21], [0.0, 3.81, 19.21], [0.0, 1.27, 19.21], [-10.77, 0.04, 20.95], [-9.01, 1.08, 20.85], [-8.86, 3.65, 21.07], [-8.98, 2.69, 22.99], [-10.77, 3.99, 22.73], [-10.78, 1.48, 22.73], [-10.75, 0.19, 24.4], [-9.03, 1.41, 24.64], [-9.05, 3.97, 24.56], [-7.61, 2.64, 45.23], [-4.92, 2.8, 45.23], [-3.73, 1.83, 44.11], [-6.42, 3.61, 44.11], [-7.61, 0.17, 43.54], [-4.91, 0.19, 43.54], [-7.82, 2.76, 42.78], [-5.12, 2.68, 42.78], [-6.37, 1.16, 42.19], [-3.68, 4.28, 42.19], [-2.75, 0.55, 41.07], [-5.44, 4.9, 41.07], [-6.46, 2.33, 40.44], [-3.76, 3.11, 40.44], [-2.86, 1.69, 39.34], [-5.55, 3.75, 39.34], [-6.8, 0.14, 38.63], [-4.1, 0.21, 38.63], [-6.99, 2.76, 38.07], [-4.29, 2.69, 38.07], [-5.54, 1.2, 37.36], [-2.85, 4.23, 37.36], [-7.32, 0.55, 36.23], [-4.62, 4.88, 36.24], [-5.62, 2.35, 35.65], [-2.92, 3.1, 35.65], [-7.39, 1.69, 34.52], [-4.69, 3.75, 34.52], [-5.94, 0.14, 33.81], [-3.25, 0.21, 33.81], [-6.13, 2.76, 33.26], [-3.44, 2.69, 33.25], [-4.68, 1.2, 32.54], [-7.38, 4.23, 32.54], [-6.45, 0.53, 31.39], [-3.82, 4.89, 31.39], [-4.77, 2.34, 30.8], [-7.47, 3.08, 30.79], [-6.55, 1.65, 29.69], [-3.9, 3.8, 29.67], [-5.19, 0.15, 28.78], [-7.94, 0.24, 29.1], [-5.29, 2.73, 28.44], [-2.56, 2.78, 28.47], [-3.76, 1.34, 27.74], [-6.63, 4.14, 27.7], [-6.14, 3.96, 25.95], [-2.82, 4.88, 26.74], [-2.22, 2.64, 45.23], [-10.31, 2.8, 45.23], [-9.12, 1.83, 44.11], [-1.03, 3.61, 44.11], [-2.22, 0.17, 43.54], [-10.3, 0.19, 43.54], [-2.43, 2.76, 42.78], [-10.51, 2.68, 42.78], [-0.98, 1.16, 42.19], [-9.07, 4.28, 42.19], [-8.14, 0.55, 41.07], [-0.05, 4.9, 41.07], [-1.07, 2.33, 40.44], [-9.15, 3.11, 40.44], [-8.25, 1.69, 39.34], [-0.16, 3.75, 39.34], [-1.41, 0.14, 38.63], [-9.49, 0.21, 38.63], [-1.6, 2.76, 38.07], [-9.68, 2.69, 38.07], [-0.15, 1.2, 37.36], [-8.24, 4.23, 37.36], [-1.93, 0.55, 36.23], [-10.01, 4.88, 36.24], [-0.23, 2.35, 35.65], [-8.31, 3.1, 35.65], [-2.0, 1.69, 34.52], [-10.08, 3.75, 34.52], [-0.55, 0.14, 33.81], [-8.64, 0.21, 33.81], [-0.74, 2.76, 33.26], [-8.82, 2.69, 33.25], [-10.07, 1.2, 32.54], [-1.99, 4.23, 32.54], [-1.09, 0.59, 31.46], [-9.18, 4.85, 31.46], [-10.15, 2.34, 30.82], [-2.07, 3.12, 30.84], [-1.15, 1.72, 29.75], [-9.26, 3.76, 29.71], [-10.55, 0.13, 29.09], [-2.39, 0.26, 29.11], [-10.69, 2.72, 28.35], [-8.01, 2.73, 28.35], [-9.28, 1.15, 27.81], [-1.21, 4.31, 27.82], [-10.74, 0.21, 26.62], [-7.9, 0.4, 26.67]], "relaxed_positions_A": [[-7.18, 5.08, 6.87], [-5.39, 1.23, 6.61], [-5.39, 3.86, 6.61], [-5.39, 2.54, 8.26], [-7.18, 3.8, 8.44], [-7.18, 1.27, 8.44], [-7.19, 0.0, 10.31], [-5.39, 1.27, 10.24], [-5.39, 3.82, 10.24], [-5.39, 2.54, 12.02], [-7.19, 3.81, 12.02], [-7.19, 1.27, 12.02], [-7.19, 0.0, 13.82], [-5.39, 1.27, 13.82], [-5.39, 3.81, 13.82], [-5.39, 2.54, 15.62], [-7.19, 3.81, 15.62], [-7.19, 1.27, 15.62], [-7.19, 0.0, 17.41], [-5.39, 1.27, 17.41], [-5.39, 3.81, 17.41], [-5.39, 2.54, 19.21], [-7.19, 3.81, 19.21], [-7.19, 1.27, 19.21], [-7.22, 5.04, 20.99], [-5.38, 1.12, 21.08], [-5.38, 3.66, 20.99], [-5.39, 2.38, 22.75], [-6.98, 3.85, 23.02], [-7.35, 1.35, 22.73], [-7.35, 0.17, 24.55], [-5.44, 0.95, 24.3], [-3.99, 1.89, 26.06], [-3.59, 5.08, 6.87], [-1.8, 1.23, 6.61], [-1.8, 3.86, 6.61], [-1.79, 2.54, 8.26], [-3.59, 3.8, 8.44], [-3.59, 1.27, 8.44], [-3.59, 0.0, 10.31], [-1.8, 1.27, 10.24], [-1.8, 3.82, 10.24], [-1.8, 2.54, 12.02], [-3.59, 3.81, 12.02], [-3.59, 1.27, 12.02], [-3.59, 0.0, 13.82], [-1.8, 1.27, 13.82], [-1.8, 3.81, 13.82], [-1.8, 2.54, 15.62], [-3.59, 3.81, 15.62], [-3.59, 1.27, 15.62], [-3.59, 0.0, 17.41], [-1.8, 1.27, 17.41], [-1.8, 3.81, 17.41], [-1.8, 2.54, 19.21], [-3.59, 3.81, 19.21], [-3.59, 1.27, 19.21], [-3.55, 5.04, 21.0], [-1.78, 1.03, 20.87], [-1.95, 3.61, 21.1], [-1.79, 2.74, 23.03], [-3.82, 3.89, 23.12], [-3.43, 1.38, 22.77], [-3.38, 0.29, 24.62], [-1.68, 1.42, 24.65], [-1.69, 4.02, 24.6], [-10.78, 5.08, 6.87], [-8.98, 1.23, 6.61], [-8.98, 3.86, 6.61], [-8.98, 2.54, 8.26], [-10.78, 3.8, 8.44], [-10.78, 1.27, 8.44], [-0.0, 0.0, 10.31], [-8.98, 1.27, 10.24], [-8.98, 3.82, 10.24], [-8.98, 2.54, 12.02], [0.0, 3.81, 12.02], [0.0, 1.27, 12.02], [0.0, 0.0, 13.82], [-8.98, 1.27, 13.82], [-8.98, 3.81, 13.82], [-8.98, 2.54, 15.62], [0.0, 3.81, 15.62], [0.0, 1.27, 15.62], [0.0, 0.0, 17.41], [-8.98, 1.27, 17.41], [-8.98, 3.81, 17.41], [-8.98, 2.54, 19.21], [0.0, 3.81, 19.21], [0.0, 1.27, 19.21], [-10.77, 0.04, 20.94], [-9.0, 1.06, 20.86], [-8.86, 3.63, 21.08], [-8.98, 2.7, 22.99], [-10.78, 4.0, 22.74], [-10.77, 1.49, 22.73], [-10.75, 0.2, 24.39], [-9.04, 1.44, 24.67], [-9.05, 4.0, 24.56], [-7.62, 2.66, 45.24], [-4.92, 2.82, 45.24], [-3.74, 1.84, 44.11], [-6.43, 3.63, 44.11], [-7.61, 0.18, 43.54], [-4.92, 0.21, 43.54], [-7.82, 2.78, 42.79], [-5.13, 2.7, 42.78], [-6.38, 1.18, 42.19], [-3.68, 4.29, 42.19], [-2.76, 0.56, 41.08], [-5.45, 4.91, 41.08], [-6.47, 2.35, 40.44], [-3.77, 3.12, 40.44], [-2.87, 1.71, 39.35], [-5.55, 3.76, 39.34], [-6.8, 0.16, 38.63], [-4.11, 0.23, 38.63], [-6.99, 2.77, 38.08], [-4.3, 2.7, 38.08], [-5.54, 1.22, 37.36], [-2.86, 4.24, 37.36], [-7.32, 0.57, 36.24], [-4.63, 4.9, 36.24], [-5.62, 2.37, 35.66], [-2.92, 3.11, 35.65], [-7.4, 1.71, 34.53], [-4.7, 3.76, 34.53], [-5.95, 0.16, 33.81], [-3.25, 0.23, 33.81], [-6.14, 2.77, 33.26], [-3.44, 2.7, 33.26], [-4.69, 1.22, 32.54], [-7.39, 4.24, 32.55], [-6.46, 0.55, 31.4], [-3.83, 4.9, 31.41], [-4.77, 2.35, 30.82], [-7.47, 3.1, 30.81], [-6.56, 1.67, 29.69], [-3.91, 3.8, 29.68], [-5.19, 0.16, 28.78], [-7.94, 0.25, 29.12], [-5.3, 2.74, 28.47], [-2.56, 2.79, 28.48], [-3.77, 1.36, 27.75], [-6.63, 4.14, 27.71], [-6.15, 3.93, 25.97], [-2.82, 4.9, 26.76], [-2.23, 2.66, 45.24], [-10.31, 2.82, 45.24], [-9.13, 1.84, 44.11], [-1.04, 3.63, 44.11], [-2.22, 0.18, 43.54], [-10.31, 0.21, 43.54], [-2.44, 2.78, 42.79], [-10.52, 2.7, 42.78], [-0.99, 1.18, 42.19], [-9.07, 4.29, 42.19], [-8.14, 0.56, 41.08], [-0.06, 4.91, 41.08], [-1.08, 2.35, 40.44], [-9.16, 3.12, 40.44], [-8.26, 1.71, 39.35], [-0.17, 3.76, 39.34], [-1.42, 0.16, 38.63], [-9.5, 0.23, 38.63], [-1.6, 2.77, 38.08], [-9.69, 2.7, 38.08], [-0.15, 1.22, 37.36], [-8.25, 4.24, 37.36], [-1.94, 0.57, 36.24], [-10.02, 4.9, 36.24], [-0.23, 2.37, 35.66], [-8.31, 3.11, 35.65], [-2.01, 1.71, 34.53], [-10.09, 3.76, 34.53], [-0.56, 0.16, 33.81], [-8.64, 0.23, 33.81], [-0.75, 2.77, 33.26], [-8.83, 2.7, 33.26], [-10.07, 1.22, 32.54], [-2.0, 4.24, 32.55], [-1.1, 0.6, 31.47], [-9.2, 4.87, 31.46], [-10.15, 2.36, 30.83], [-2.08, 3.13, 30.86], [-1.16, 1.73, 29.76], [-9.26, 3.78, 29.72], [-10.56, 0.15, 29.09], [-2.39, 0.28, 29.13], [-10.69, 2.74, 28.35], [-8.02, 2.74, 28.35], [-9.28, 1.16, 27.8], [-1.21, 4.33, 27.82], [-10.73, 0.22, 26.63], [-7.88, 0.43, 26.69]], "largest_force_eV_per_A": 0.062}, "notes_on_the_results": {"warnings": ["The joined cell has rearranged, moving an atom of O in ZrO₂ by 2.8 Å and an atom of O in TaON by 1.9 Å, and another search could end elsewhere.", "The crystals have begun to react or mix, and the values include that. These atoms have lost at least half of their shortest bonds to their own crystal, and are bonded to the other: 1 O of ZrO₂ (from Zr to Ta) and 1 O of TaON (from Ta to Zr)."]}, "run_times": ["structure search with the learned potential PET-MAD and D3 (195 atoms): 738 s on 16 vCPUs (AMD EPYC).", "r²SCAN+rVV10 potentials and edges of a bulk crystal in our DFT code, 2 runs (3 to 12 atoms): 3 to 6 s each on 16 vCPUs (AMD EPYC).", "HSE06 band edges of a bulk crystal in our DFT code, 2 runs (3 to 12 atoms): 7 to 8 s each on 16 vCPUs (AMD EPYC, Intel Xeon).", "r²SCAN+rVV10 relaxation of a slab in our DFT code, 3 runs (96 to 195 atoms): 130 to 795 s each on 16 vCPUs (AMD EPYC, Intel Xeon).", "r²SCAN+rVV10 single point of a slab in our DFT code, 3 runs (96 to 195 atoms): 31 to 193 s each on 16 vCPUs (AMD EPYC)."]}